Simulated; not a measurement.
{"formula": "Ag2MgF8", "space_group": "P2_1/c", "property": "phonon spectrum", "method": {"name": "harmonic phonons by finite displacements in r²SCAN", "program": "The DFT code for the forces and phonopy 4.13 for the interpolation, with our own scripts for the force constants and sums", "known_error": "In our tests of r²SCAN on insulators without moments, the highest optical frequency at Γ, without any longitudinal shift, was typically 1.3% from the measured one (91 crystals) and the entropy at 298 K 1.2% (62), with nine in ten within about 6 and 4%, but one soft polar mode was 30% too low."}, "notes": ["The force constants are from frozen waves at 12 distinct wavevectors, on a superlattice that is at least 10 Å across.", "The LO–TO splitting is from Born charges and ε∞ found by perturbation theory with r²SCAN.", "The optical frequencies at Γ are without the shift of the longitudinal modes.", "The sums over the modes are given whether or not the crystal survives to each temperature, and leave out anharmonicity and thermal expansion.", "An instability between the calculated wavevectors could be missed, as could a weak one to a uniform strain.", "The Debye temperature is that of a Debye spectrum with the same mean frequency, and can lie far from the usual one, which rests on the sound waves.", "The dispersion's lines are in the reciprocal axes of the conventional cell, and run from Γ up to the wave that doubles the primitive cell. A point with * is interpolated, which is least sure for the lowest branches, and can make a real mode imaginary. At ζ = 0 the longitudinal modes have their shift for that direction.", "Wavevectors q are in the reciprocal axes of the conventional cell.", "The remaining notes are on the crystal's structure and ground state.", "In our tests on oxides and fluorides of Cu or Ag that is beyond divalent, the gap in r²SCAN was typically 45 to 65% narrower than HSE06's, which may itself be too wide."], "structure": {"cell": {"a": 5.47, "b": 5.186, "c": 10.903, "beta": 108.99}, "sites": [["Ag", "4e", 0.3609, 0.2227, 0.3263], ["Mg", "2a", 0, 0, 0], ["F", "4e", 0.0601, 0.1381, 0.1795], ["F", "4e", 0.1585, 0.2013, 0.4425], ["F", "4e", 0.3334, 0.6908, 0.5306], ["F", "4e", 0.4389, 0.7305, 0.2871]], "relaxed_in": "r²SCAN", "starting_structure": "a guess, made by putting other elements into another crystal's structure, and relaxing or resizing it with learned potentials"}, "values": {"has_imaginary_modes": false, "highest_frequency_cm-1": 646, "optical_frequencies_at_gamma_cm-1": [40, 69, 69, 71, 75, 82, 86, 89, 92, 98, 117, 118, 127, 128, 134, 148, 155, 160, 177, 188, 190, 202, 203, 211, 213, 221, 224, 232, 234, 236, 249, 254, 262, 264, 269, 274, 283, 285, 295, 319, 325, 331, 337, 369, 370, 407, 418, 469, 482, 483, 498, 530, 549, 550, 550, 562, 564, 587, 594, 594, 596, 611, 642], "highest_longitudinal_frequency_at_gamma_cm-1": 646, "frequencies_at_zone_boundary_cm-1": {"q = (0, 0, 1/2)": [31, 31, 44, 44, 60, 60, 65, 65, 81, 81, 99, 99, 111, 111, 115, 115, 137, 137, 146, 146, 172, 172, 189, 189, 200, 200, 211, 211, 222, 222, 234, 234, 248, 248, 256, 256, 269, 269, 281, 281, 289, 289, 321, 321, 341, 341, 372, 372, 413, 413, 481, 481, 487, 487, 537, 537, 549, 549, 581, 581, 590, 590, 601, 601, 642, 642], "q = (0, 1/2, 0)": [38, 38, 53, 53, 78, 78, 78, 78, 87, 87, 92, 92, 98, 98, 121, 121, 143, 143, 147, 147, 171, 171, 194, 194, 199, 199, 218, 218, 227, 227, 233, 233, 242, 242, 263, 263, 269, 269, 273, 273, 293, 293, 314, 314, 332, 332, 384, 384, 425, 425, 474, 474, 492, 492, 539, 539, 552, 552, 563, 563, 588, 588, 595, 595, 620, 620], "q = (0, 1/2, 1/2)": [40, 40, 61, 61, 73, 73, 76, 76, 85, 85, 92, 92, 96, 96, 126, 126, 131, 131, 159, 159, 166, 166, 197, 197, 200, 200, 221, 221, 223, 223, 232, 232, 248, 248, 251, 251, 269, 269, 278, 278, 294, 294, 314, 314, 335, 335, 376, 376, 424, 424, 476, 476, 489, 489, 536, 536, 549, 549, 585, 585, 585, 585, 599, 599, 611, 611], "q = (1/2, 0, 0)": [42, 47, 52, 60, 71, 74, 85, 85, 86, 89, 113, 115, 117, 119, 121, 127, 129, 135, 138, 155, 160, 179, 182, 185, 192, 192, 198, 211, 215, 219, 226, 236, 243, 248, 251, 257, 262, 269, 277, 285, 286, 292, 313, 317, 332, 346, 369, 373, 412, 419, 472, 489, 504, 517, 528, 547, 550, 551, 556, 567, 585, 592, 609, 609, 613, 641], "q = (1/2, 0, 1/2)": [44, 44, 67, 67, 71, 71, 78, 78, 96, 96, 102, 102, 116, 116, 129, 129, 143, 143, 145, 145, 164, 164, 180, 180, 192, 192, 210, 210, 221, 221, 223, 223, 241, 241, 256, 256, 267, 267, 280, 280, 290, 290, 312, 312, 346, 346, 369, 369, 415, 415, 484, 484, 500, 500, 534, 534, 546, 546, 581, 581, 592, 592, 599, 599, 628, 628], "q = (1/2, 1/2, 0)": [57, 57, 78, 78, 79, 79, 91, 91, 95, 95, 106, 106, 120, 120, 130, 130, 137, 137, 141, 141, 171, 171, 187, 187, 193, 193, 202, 202, 219, 219, 232, 232, 245, 245, 259, 259, 261, 261, 279, 279, 292, 292, 308, 308, 337, 337, 376, 376, 414, 414, 480, 480, 512, 512, 534, 534, 548, 548, 561, 561, 586, 586, 602, 602, 619, 619], "q = (1/2, 1/2, 1/2)": [63, 63, 75, 75, 78, 78, 90, 90, 95, 95, 105, 105, 118, 118, 129, 129, 136, 136, 150, 150, 172, 172, 187, 187, 188, 188, 205, 205, 220, 220, 226, 226, 246, 246, 257, 257, 268, 268, 276, 276, 292, 292, 310, 310, 340, 340, 373, 373, 414, 414, 491, 491, 492, 492, 530, 530, 548, 548, 584, 584, 585, 585, 602, 602, 611, 611]}, "dispersion_cm-1": {"(ζ, 0, 0)": {"ζ = 0": [0, 0, 0, 40, 69, 69, 71, 75, 82, 86, 89, 93, 98, 117, 118, 127, 128, 134, 148, 155, 160, 177, 189, 190, 202, 204, 211, 213, 221, 224, 233, 236, 241, 252, 254, 262, 265, 269, 274, 285, 285, 295, 319, 325, 331, 352, 370, 373, 413, 418, 469, 482, 483, 500, 530, 549, 550, 551, 562, 586, 587, 594, 596, 611, 641, 642], "ζ = 1/4*": [26, 40, 47, 61, 68, 71, 71, 81, 81, 93, 96, 108, 110, 113, 118, 125, 130, 141, 144, 156, 164, 167, 184, 189, 192, 202, 208, 211, 217, 223, 227, 235, 243, 250, 254, 255, 264, 271, 279, 282, 285, 293, 317, 318, 343, 344, 368, 370, 415, 415, 481, 484, 489, 498, 535, 536, 546, 550, 581, 582, 591, 594, 598, 602, 626, 641], "ζ = 1/2": [42, 47, 52, 60, 71, 74, 85, 85, 86, 89, 113, 115, 117, 119, 121, 127, 129, 135, 138, 155, 160, 179, 182, 185, 192, 192, 198, 211, 215, 219, 226, 236, 243, 248, 251, 257, 262, 269, 277, 285, 286, 292, 313, 317, 332, 346, 369, 373, 412, 419, 472, 489, 504, 517, 528, 547, 550, 551, 556, 567, 585, 592, 609, 609, 613, 641]}, "(0, ζ, 0)": {"ζ = 0": [0, 0, 0, 40, 69, 69, 71, 75, 82, 86, 89, 92, 100, 117, 118, 127, 128, 134, 150, 155, 160, 177, 188, 202, 203, 204, 213, 221, 223, 226, 232, 234, 236, 249, 254, 262, 265, 270, 274, 283, 285, 295, 319, 325, 332, 337, 369, 403, 407, 430, 469, 482, 485, 498, 530, 549, 550, 551, 562, 564, 587, 594, 596, 597, 617, 642], "ζ = 1/4": [19, 31, 44, 52, 63, 73, 75, 79, 84, 88, 90, 91, 99, 109, 119, 122, 133, 142, 150, 153, 155, 185, 186, 197, 202, 209, 211, 218, 226, 228, 230, 236, 242, 243, 257, 264, 267, 269, 272, 279, 288, 295, 317, 318, 331, 336, 375, 397, 413, 430, 470, 479, 488, 496, 533, 546, 551, 552, 563, 563, 587, 593, 594, 596, 615, 634], "ζ = 1/2": [38, 38, 53, 53, 78, 78, 78, 78, 87, 87, 92, 92, 98, 98, 121, 121, 143, 143, 147, 147, 171, 171, 194, 194, 199, 199, 218, 218, 227, 227, 233, 233, 242, 242, 263, 263, 269, 269, 273, 273, 293, 293, 314, 314, 332, 332, 384, 384, 425, 425, 474, 474, 492, 492, 539, 539, 552, 552, 563, 563, 588, 588, 595, 595, 620, 620]}, "(0, 0, ζ)": {"ζ = 0": [0, 0, 0, 40, 69, 69, 71, 75, 82, 86, 89, 94, 98, 117, 118, 127, 128, 134, 148, 155, 160, 177, 188, 190, 202, 203, 211, 213, 221, 224, 232, 236, 244, 250, 254, 262, 265, 269, 274, 285, 285, 295, 319, 325, 331, 348, 370, 379, 410, 418, 469, 482, 483, 500, 530, 549, 550, 550, 562, 584, 587, 594, 596, 611, 642, 642], "ζ = 1/4*": [16, 22, 31, 43, 62, 62, 71, 75, 77, 87, 93, 96, 99, 115, 116, 126, 131, 138, 145, 152, 162, 176, 189, 190, 201, 201, 210, 212, 221, 227, 228, 237, 245, 251, 252, 261, 266, 269, 278, 284, 285, 294, 319, 323, 335, 347, 370, 376, 411, 416, 474, 482, 483, 496, 532, 544, 549, 550, 571, 586, 586, 594, 597, 608, 642, 642], "ζ = 1/2": [31, 31, 44, 44, 60, 60, 65, 65, 81, 81, 99, 99, 111, 111, 115, 115, 137, 137, 146, 146, 172, 172, 189, 189, 200, 200, 211, 211, 222, 222, 234, 234, 248, 248, 256, 256, 269, 269, 281, 281, 289, 289, 321, 321, 341, 341, 372, 372, 413, 413, 481, 481, 487, 487, 537, 537, 549, 549, 581, 581, 590, 590, 601, 601, 642, 642]}}, "density_of_states": {"bin_width_cm-1": 40, "percent_of_modes": [1, 9, 12, 8, 8, 10, 11, 7, 3, 3, 3, 2, 5, 6, 8, 4, 0]}, "mean_frequency_cm-1": 285, "mean_frequency_by_element_cm-1": {"Ag": 201, "Mg": 317, "F": 302}, "debye_temperature_of_the_mean_frequency_K": 547, "widest_gap_cm-1": 39, "branch_groups": [{"branches": 42, "range_cm-1": [0, 296], "kinetic_energy_percent": {"F": 72, "Ag": 23}}, {"branches": 2, "range_cm-1": [308, 325], "kinetic_energy_percent": {"F": 92}}, {"branches": 6, "range_cm-1": [331, 430], "kinetic_energy_percent": {"Mg": 57, "F": 39}}, {"branches": 4, "range_cm-1": [469, 518], "kinetic_energy_percent": {"F": 96}}, {"branches": 12, "range_cm-1": [528, 646], "kinetic_energy_percent": {"F": 82, "Ag": 16}}], "zero_point_energy_meV_per_atom": 53.0, "vibrational_free_energy_meV_per_atom": {"50 K": 53, "100 K": 50, "200 K": 37, "298 K": 15, "600 K": -91, "1000 K": -288}, "vibrational_entropy_J_per_K_mol_atoms": {"50 K": 2.6, "100 K": 7.8, "200 K": 17.6, "298 K": 25.2, "600 K": 40.9, "1000 K": 53.3}, "isochoric_heat_capacity_J_per_K_mol_atoms": {"50 K": 4.8, "100 K": 10.6, "200 K": 17.5, "298 K": 20.7, "600 K": 23.7, "1000 K": 24.5}, "isochoric_specific_heat_at_298_K_J_per_g_K": 0.58, "mean_on_site_force_constant_N_per_m": {"Ag": 484, "Mg": 163, "F": 137}, "rms_displacement_along_one_axis_at_298_K_Å": {"Ag": 0.103, "Mg": 0.106, "F": 0.137}, "rms_displacement_along_one_axis_at_0_K_Å": {"Ag": 0.039, "Mg": 0.054, "F": 0.068}, "rms_displacement_by_axis_at_298_K_Å": {"Ag": {"a": 0.1, "b": 0.111, "c": 0.097}, "Mg": {"a": 0.098, "b": 0.123, "c": 0.095}, "F": {"a": 0.129, "b": 0.152, "c": 0.125}}}, "ground_state": {"method": "r²SCAN", "program": "dft", "energy_above_hull_meV_per_atom": 0, "magnetic_order": "none"}, "notes_on_the_results": {"notes": ["The zone's boundary is listed only where a wave doubles the cell. The softest mode there has 55% of its kinetic energy on Ag and 41% on F, and moves the atoms mostly along b. F moves furthest."]}, "run_times": {"this_property": ["r²SCAN single point, 227 runs: from 7 s (22 atoms, 96 k-points) to 3.7 min (88 atoms, 24 k-points) on 16 vCPUs, summing to 3.3 h.", "r²SCAN DFPT permittivity and Born charges with their ground state (22 atoms, 48 k-points, further k-points of its own for the field's response): 38 s on 16 vCPUs (AMD EPYC).", "phonopy, phonon spectrum and thermal properties from given force constants (22 atoms): 8 s on 4 vCPUs (AMD EPYC).", "phonopy, phonon density of states from given force constants (22 atoms): 4 s on 4 vCPUs (AMD EPYC).", "phonopy, phonon dispersion from given force constants (22 atoms): 2 s on 4 vCPUs (AMD EPYC).", "Together these used 53 vCPU-hours."]}}